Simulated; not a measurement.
{"formula": "Cs3LiP2O7", "space_group": "C222_1", "property": "Bader charges", "method": {"name": "r²SCAN, with Bader's analysis of the density", "program": "our DFT code", "known_error": "In our tests on over 100 crystals, our DFT code's and VASP's mean charges of an element differed by 0.01 e in the median, and by about 0.3 e at most, in perchlorates, where our DFT code's match a calculation with all the electrons."}, "notes": ["A Bader charge is not an oxidation state: in a salt it's usually smaller, and in an alloy it also counts how the atoms share the space.", "Our own script averages the atoms' charges, and gives any maximum of the density on a bond between two like atoms of a non-metal or metalloid to those atoms.", "The remaining notes are on the crystal's structure and ground state.", "The gap in r²SCAN is typically 20 to 30% too narrow, by our tests."], "structure": {"cell": {"a": 6.616, "b": 9.671, "c": 14.606}, "sites": [["Cs", "4a", 0.1326, 0, 0], ["Cs", "8c", 0.1252, 0.3509, 0.1246], ["Li", "4b", 0, 0.001, 0.25], ["P", "8c", 0.1341, 0.2963, 0.8343], ["O", "4b", 0, 0.6407, 0.25], ["O", "8c", 0.0151, 0.3268, 0.9211], ["O", "8c", 0.1615, 0.142, 0.8169], ["O", "8c", 0.168, 0.1227, 0.3289]], "relaxed_in": "r²SCAN", "starting_structure": "a guess, made by putting other elements into another crystal's structure, and relaxing or resizing it with learned potentials"}, "values": {"mean_charges_e": {"Cs": 0.88, "Li": 0.91, "P": 3.84, "O": -1.61}, "mean_basin_volumes_Å3": {"Cs": 34.0, "Li": 3.3, "P": 2.9, "O": 17.5}}, "ground_state": {"method": "r²SCAN", "program": "our DFT code", "energy_above_hull_meV_per_atom": 0, "magnetic_order": "none"}, "run_times": {"this_property": ["Our DFT code, r²SCAN single point with Bader charges (26 atoms, 96 k-points): 14 s on 16 vCPUs (AMD EPYC)."]}}